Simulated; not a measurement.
{"title": "Ordered monolayers of R–SH (R = ethyl) on bare α-Al₂O₃(0001)", "method": "Plane-wave PAW DFT in VASP 6.6.1, at 0 K with no vibrations. rev-vdW-DF2 relaxed the structures, and r²SCAN+rVV10, optB88-vdW and BEEF-vdW are single points on those. The three vdW-DFs use VASP's recommended PAW datasets at 500 eV, and r²SCAN+rVV10 harder ones at 600 eV. The single points have real-space projectors, a dipole correction and on a metal a finer mesh of k-points than the relaxations. Smearing is Gaussian, of 0.15 eV on a metal and otherwise 0.03, and energies are extrapolated to none. At each density, rigid molecules with extended chains were packed from random starts, the learned potential PET-MAD-S with D3 relaxed and varied the best of those, and DFT relaxed the lowest few. The free molecule is the lowest of up to four conformers, with its chain extended. A second search on the potential began from the lowest arrangements of the heads and their protons that it had found with ethyl tails.", "known_errors": "This kind of calculation missed our marks against measured monolayers, each of which was compared at its measured density, or else at the one with the lowest energy per molecule. For 33 layers the change of work function was off by 0.5 to 0.6 eV (69 to 87%, by the functional), mostly too negative, which is about as poor as guessing one value. Only 8 of those were measured from a clean face, and there rev-vdW-DF2 was off by 0.4 eV (56%). The tilts of 22 were off by 23° (109%), mostly too large. The thicknesses of 13 were off by 18%, and the densities of 18 by 19%, both mostly too small. The energies are unchecked. A second, harder search of 55 random layers found a packing over 0.1 eV lower for 3 of them, by up to 0.3 eV (16%). It moved their changes of work function, which depend strongly on the packing, by about 0.14 eV (12%) on average, and by up to 1.6 eV. Finer k-points moved 16 layers' energies by at most 0.02 eV (0.3% on average). The layer is a perfect crystal with at most three molecules in its cell, on a flat face. So small a cell can space the heads unevenly, which overstates a layer's crowding. A real layer has disordered chains, domains and pinholes, and may rebuild the face, as thiolates do on Cu, Ag and Au by binding adatoms. The search started from the stated form of the head, with acidic protons free to move, so another form may be lower. No barrier to forming the layer, or to its falling apart, was calculated. The energies leave out the entropy that a gas loses on binding, and any solvent, so they don't by themselves say which density forms. ", "face": {"name": "bare α-Al₂O₃(0001)", "made": "The slab was cut from the bulk crystal, with 4 Al–O₃–Al layers, of which the lowest is held. Its back is bare and relaxed. It keeps the lattice constants of r²SCAN+rVV10, and was relaxed again in each layer's own cell."}, "molecule": {"formula": "C₂H₆S", "smiles": "SCC", "R": "ethyl"}, "equation": "R–SH → RS* + H*", "notation": "* marks what is on the face, and a negative energy is downhill from the clean face and the gas. The H* is on one of the face's anions. A tilt is from the face's normal, and the thickness runs from the clean face's highest atom to each molecule's highest, both other than H, and is averaged over the cell's molecules. The change of work function is that of the vacuum level over the face, against that under the slab. It leaves out band bending.", "layers": [{"molecules_per_nm²": 5.11, "area_per_molecule_Å²": 19.6, "molecules_in_the_cell": 1, "k_points": "4×4", "energy_of_the_equation_per_molecule_eV": {"rev-vdW-DF2": -1.55, "r²SCAN+rVV10": -1.62, "optB88-vdW": -1.68, "BEEF-vdW": -1.34}, "energy_per_area_in_rev-vdW-DF2_eV_per_nm²": -7.9, "change_of_work_function_eV": {"rev-vdW-DF2": 0.51, "r²SCAN+rVV10": 0.64, "optB88-vdW": 0.53, "BEEF-vdW": 0.65}, "thickness_Å": 4.9, "each_molecule's_bonds_to_the_face_Å": ["S–Al 2.22"], "packings_relaxed_with_the_potential": 293, "DFT's_other_packings_above_it_eV_per_molecule": [0.02, 0.03]}, {"molecules_per_nm²": 3.41, "area_per_molecule_Å²": 29.3, "molecules_in_the_cell": 2, "k_points": "2×4", "energy_of_the_equation_per_molecule_eV": {"rev-vdW-DF2": -1.56, "r²SCAN+rVV10": -1.66, "optB88-vdW": -1.69, "BEEF-vdW": -1.36}, "energy_per_area_in_rev-vdW-DF2_eV_per_nm²": -5.3, "change_of_work_function_eV": {"rev-vdW-DF2": 1.1, "r²SCAN+rVV10": 1.25, "optB88-vdW": 1.12, "BEEF-vdW": 1.21}, "thickness_Å": 3.8, "each_molecule's_bonds_to_the_face_Å": ["S–Al 2.21", "S–Al 2.21"], "packings_relaxed_with_the_potential": 638, "DFT's_other_packings_above_it_eV_per_molecule": [0.03, 0.04, 0.05]}, {"molecules_per_nm²": 2.56, "area_per_molecule_Å²": 39.1, "molecules_in_the_cell": 1, "k_points": "2×4", "energy_of_the_equation_per_molecule_eV": {"rev-vdW-DF2": -1.57, "r²SCAN+rVV10": -1.68, "optB88-vdW": -1.7, "BEEF-vdW": -1.41}, "energy_per_area_in_rev-vdW-DF2_eV_per_nm²": -4.0, "change_of_work_function_eV": {"rev-vdW-DF2": 1.26, "r²SCAN+rVV10": 1.39, "optB88-vdW": 1.28, "BEEF-vdW": 1.34}, "thickness_Å": 3.2, "each_molecule's_bonds_to_the_face_Å": ["S–Al 2.21"], "packings_relaxed_with_the_potential": 298, "DFT's_other_packings_above_it_eV_per_molecule": [0.24, 0.25]}], "between_the_densities": {"molecules_per_nm²_with_the_lowest_energy_per_molecule": {"rev-vdW-DF2": 2.56, "r²SCAN+rVV10": 2.56, "optB88-vdW": 2.56, "BEEF-vdW": 2.56}, "one_density_is_within_0.05_eV_of_the_lowest_in_every_method": true, "energy_of_each_added_molecule_eV": {"from 2.56 to 3.41 per nm²": {"rev-vdW-DF2": -1.5, "r²SCAN+rVV10": -1.6, "optB88-vdW": -1.7, "BEEF-vdW": -1.2}, "from 3.41 to 5.11 per nm²": {"rev-vdW-DF2": -1.5, "r²SCAN+rVV10": -1.5, "optB88-vdW": -1.6, "BEEF-vdW": -1.3}}, "note": "An added molecule's energy is a small difference between two layers, which magnifies their errors several times."}, "structure_of_one_layer": {"molecules_per_nm²": 5.11, "cell_Å": [[4.491, -1.556, 0.0], [-0.898, 4.668, 0.0], [0.0, 0.0, 30.0]], "atoms_Å": ["Al 0.00 0.00 1.00 held", "O 2.92 -0.97 1.14 held", "O 3.87 1.45 1.14 held", "O 1.30 1.07 1.14 held", "Al 0.90 2.59 2.00 held", "Al 2.70 0.52 2.30", "O 0.62 4.04 3.30", "O -0.22 1.62 3.31", "O 2.30 2.12 3.29", "Al -0.00 -0.00 4.18", "Al 0.90 2.60 4.64", "O -0.64 3.25 5.51", "O 1.15 0.98 5.49", "O 2.22 3.57 5.52", "Al 2.72 0.49 6.43", "Al 0.05 0.08 6.78", "O 2.47 2.13 7.89", "O 1.56 -0.36 7.64", "O 4.14 0.08 7.57", "Al 0.78 2.72 8.35", "S -0.07 2.62 10.39", "C 0.57 4.00 11.42", "C -0.16 4.04 12.75", "H 1.65 3.85 11.56", "H 0.43 4.95 10.87", "H -1.24 4.21 12.60", "H 0.23 4.86 13.37", "H -0.04 3.10 13.30", "H 2.93 1.77 8.72"]}, "run_times": ["rev-vdW-DF2 relaxation of a molecule in VASP, with the learned potential PET-MAD-S choosing the steps, 2 runs (9 atoms): 448 to 535 s each on 8 vCPUs (AMD EPYC, Intel Xeon).", "single points of a molecule in VASP, in rev-vdW-DF2, optB88-vdW, BEEF-vdW (9 atoms): 409 s on 8 vCPUs (AMD EPYC).", "single points of a molecule in VASP, in r²SCAN+rVV10 (9 atoms): 461 s on 8 vCPUs (AMD EPYC).", "search over packings with the learned potential PET-MAD-S and D3, 12 runs (29 to 49 atoms): 106 to 362 s each on 16 vCPUs (AMD EPYC, Intel Xeon).", "rev-vdW-DF2 relaxation in VASP, with the learned potential PET-MAD-S choosing the steps, 10 runs (20 to 49 atoms): 243 to 647 s each on 16 vCPUs (AMD EPYC, Intel Xeon).", "single points in VASP, in rev-vdW-DF2, optB88-vdW, BEEF-vdW, 4 runs (20 to 49 atoms): 294 to 426 s each on 16 vCPUs (AMD EPYC, Intel Xeon).", "single points in VASP, in r²SCAN+rVV10, 6 runs (20 to 78 atoms): 310 to 915 s each on 32 vCPUs (AMD EPYC, Intel Xeon).", "single points in VASP, in rev-vdW-DF2, with spin, 2 runs (29 to 49 atoms): 234 to 336 s each on 16 vCPUs (AMD EPYC).", "search over packings with the learned potential PET-MAD-S and D3, 7 runs (78 atoms): 530 to 991 s each on 32 vCPUs (AMD EPYC, Intel Xeon).", "rev-vdW-DF2 relaxation in VASP, with the learned potential PET-MAD-S choosing the steps, 7 runs (60 to 78 atoms): 342 to 815 s each on 32 vCPUs (AMD EPYC, Intel Xeon).", "single points in VASP, in rev-vdW-DF2, optB88-vdW, BEEF-vdW, 2 runs (60 to 78 atoms): 816 to 830 s each on 32 vCPUs (AMD EPYC).", "single points in VASP, in rev-vdW-DF2, with spin (78 atoms): 427 s on 32 vCPUs (AMD EPYC)."]}